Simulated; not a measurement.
{"property": "energy of slip along a plane", "host": "Sc", "host_structure": "hcp", "slip": "slip by 1/3[-1 2 -1 0] on (1 0 -1 0)", "series": ["The slip by 1/3[-1 2 -1 0] on (1 0 -1 0) in hcp crystals", "Slip in hcp Sc"], "definition": "It's the generalised stacking-fault energy: the excess over the perfect crystal, for each unit of area, as the crystal above a plane slips on that below. Its highest value is the unstable fault energy, and isn't a dislocation's Peierls barrier. On the straight path the atoms and the cell relax only along the normal. Its second half mirrors its first. No atom relaxes along the vector, and the plane keeps its smallest cell, so a lower route may exist.", "method": "r²SCAN, with plane waves and PAW, in a leaning periodic cell of 16 atoms with no vacuum, and one slip plane in its 23 Å. The learned potential PET-MAD mapped 143 shifts, up to 1.2 Å to either side of the straight path. It found no route over 4% lower, and r²SCAN's top fell by under 2% when it was shaken and freed sideways. The plane waves faded out smoothly about a cutoff of 330 eV, with Gaussian smearing of 0.2 eV, and energies are taken to zero width. It was relaxed on 14×9×2 (generalised) k-points, and its energy is on 26×17×4 (generalised). r²SCAN gives the perfect crystal a moment of up to 0.64 μB an atom, though it isn't a magnet, so every run was without spin. PBEsol, RPBE and LDA repeated the highest points as single points on r²SCAN's structures, at 300, 300 and 300 eV. The structures were scaled by 0.983 for PBEsol, 1.009 for RPBE and 0.967 for LDA, which brings the pure host to that functional's own volume. There is no spin–orbit coupling, and no vibration or temperature. Neighbours are listed out to 3.95 Å, or to 1.22 times the nearest one's distance if that is more.", "known_errors": "The energy of slip hasn't been checked against measurements. Cells half as long again moved six curves' tops by 0.3% on average. A search on a wider grid, with about four times the points, found no lower unbroken path for any of 20 curves drawn at random.", "geometry_r2SCAN": {"vector_in_the_printed_cells_ang": [-3.329, 0.0, 0.0], "its_length_ang": 3.329, "gap_between_the_atomic_planes_ang": 1.922}, "straight_path": {"highest_energy_mJ_per_m2": {"r2SCAN": 210, "PBEsol": 232, "RPBE": 224, "LDA": 226}, "agreement": "The methods agree on the sign. They span 22, or 10% of their mean size.", "its_share_of_the_vector": 0.5, "steepest_slope_r2SCAN_GPa": 2.65, "curve_r2SCAN": {"share_of_the_vector": [0.083, 0.167, 0.25, 0.333, 0.417, 0.5], "energy_mJ_per_m2": [36.6, 108, 160, 194, 209, 210], "restoring_stress_GPa": [2.39, 2.62, 1.62, 0.74, 0.04, 0.0], "expansion_along_the_normal_ang": [0.01, 0.04, 0.08, 0.12, 0.17, 0.18], "shortest_distance_across_the_plane_ang": ["Sc–Sc 3.22", "Sc–Sc 3.16", "Sc–Sc 3.13", "Sc–Sc 3.11", "Sc–Sc 3.10", "Sc–Sc 3.09"]}, "at_the_highest_point_r2SCAN": {"on_the_coarser_mesh_mJ_per_m2": 210, "nearest_inequivalent_atoms": [{"element": "Sc", "height_ang": -4.9, "neighbours_ang": "2 Sc at 3.221, 2 Sc at 3.240, 4 Sc at 3.255, 2 Sc at 3.323, 2 Sc at 3.329"}, {"element": "Sc", "height_ang": -3.87, "neighbours_ang": "2 Sc at 3.136, 4 Sc at 3.255, 2 Sc at 3.329, 2 Sc at 3.351, 2 Sc at 3.369"}, {"element": "Sc", "height_ang": -2.12, "neighbours_ang": "1 Sc at 3.091, 2 Sc at 3.136, 2 Sc at 3.240, 4 Sc at 3.298, 2 Sc at 3.329"}, {"element": "Sc", "height_ang": -0.97, "neighbours_ang": "1 Sc at 3.091, 4 Sc at 3.298, 2 Sc at 3.329, 2 Sc at 3.351, 4 Sc at 3.643"}], "cell_ang": [[3.329, 0.0, 0.0], [0.0, 5.202, 0.0], [-1.664, 0.0, 23.24]], "atoms_ang": ["Sc 0.000 3.902 0.913", "Sc 1.664 1.301 1.885", "Sc 1.664 3.902 3.797", "Sc 0.000 1.301 4.772", "Sc 0.000 3.902 6.673", "Sc 1.664 1.301 7.702", "Sc 1.664 3.902 9.453", "Sc 0.000 1.301 10.610", "Sc 1.664 3.902 12.544", "Sc 0.000 1.301 13.701", "Sc 0.000 3.902 15.452", "Sc 1.664 1.301 16.481", "Sc 1.664 3.902 18.381", "Sc 0.000 1.301 19.357", "Sc 0.000 3.902 21.269", "Sc 1.664 1.301 22.240"]}}, "perfect_crystal_r2SCAN": {"space_group": "P6_3/mmc (194)", "unstrained_cell_to_which_the_indices_refer": {"a_ang": 3.329, "b_ang": 3.329, "c_ang": 5.202, "alpha": 90.0, "beta": 90.0, "gamma": 120.0}, "bulk_modulus_at_fixed_shape_and_sites_GPa": 55, "atoms": [{"element": "Sc", "neighbours_ang": "6 Sc at 3.234, 6 Sc at 3.329"}]}, "run_times": ["r²SCAN relaxation of the perfect crystal, in the DFT code (2 atoms): 36 s on 8 vCPUs (AMD EPYC).", "a search of paths of slip on the learned potential PET-MAD (10 atoms): 25 s on 16 vCPUs (AMD EPYC).", "r²SCAN single points of the perfect crystal, in the DFT code (16 atoms): 57 s on 8 vCPUs (AMD EPYC).", "r²SCAN relaxations and single points along a slip, in the DFT code, 2 runs (16 atoms): 429 to 957 s each on 16 vCPUs (Intel Xeon Platinum 8488C).", "PBEsol search for the perfect crystal's volume, in the DFT code (2 atoms): 21 s on 8 vCPUs (Intel Xeon).", "PBEsol single points on r²SCAN's structures, in the DFT code (16 atoms): 89 s on 16 vCPUs (Intel Xeon).", "RPBE search for the perfect crystal's volume, in the DFT code (2 atoms): 21 s on 8 vCPUs (Intel Xeon).", "RPBE single points on r²SCAN's structures, in the DFT code (16 atoms): 24 s on 16 vCPUs (AMD EPYC).", "LDA search for the perfect crystal's volume, in the DFT code (2 atoms): 22 s on 8 vCPUs (Intel Xeon).", "LDA single points on r²SCAN's structures, in the DFT code (16 atoms): 79 s on 16 vCPUs (Intel Xeon)."]}